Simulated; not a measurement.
{"formula": "Y2Ni6B", "space_group": "Fm-3m", "property": "orbital make-up of the electronic states", "method": {"name": "r²SCAN, with Löwdin's projections of the states", "program": "our DFT code", "known_error": "In our tests on 61 crystals, our DFT code and VASP agreed within 0.05 eV on a centre and 1 point on a share nine times in ten, but another choice of orbitals often changes a share by 10 to 60% of itself, and typically moves a centre by 0.1 eV, or by 0.3 for an early metal's d and 0.7 for a metal's p."}, "notes": ["Our DFT code projects the states on free atoms' orbitals, made orthogonal by Löwdin's method, and our own script averages over energy, so counts and shares are approximate.", "A shell's centre is the mean energy of the middle 80% of its filled states, over all its element's atoms, and its marks are the means around their 10% and 90% points. Its count includes its share of the bonds, so a formally empty shell has one too.", "Energies are from the Fermi level, and states are counted down to −12 eV, or −17 for Y 4d and B 2p. A shell may have gaps between its marks, so its centre is a mean and needn't be a level. Weight in a distant band can pull a mark far out, and the centre too.", "Densities of states are of both spins, and are converged to about 5%, except beside narrow peaks and in dips. Those at the Fermi level are averaged over about 0.1 eV, so beside a steep edge they take in its tail.", "The rest of the states lies in shells that aren't named, such as most elements' outer s, or in no orbital, as between the atoms. Most metals' empty p shells aren't projected on, so their neighbours' counts and shares take in part of that weight.", "The d shell of Y is wide enough to take in part of the neighbours' states, so its weight in the filled states and at the Fermi level can be too high."], "caution": "The crystal's structure or ground state is in some doubt; see the notes after the results.", "structure": {"cell": {"a": 7.773}, "sites": [["Y", "8c", 0.25, 0.25, 0.25], ["Ni", "24e", 0.2606, 0, 0], ["B", "4a", 0, 0, 0]], "relaxed_in": "r²SCAN", "starting_structure": "a guess, made by putting other elements into a known structure and scaling its cell"}, "values": {"filled_shells": {"Y 4d": {"electrons_per_atom": 2.4, "centre_eV": -3.15, "lower_mark_eV": -5.4, "upper_mark_eV": -1.4}, "Ni 3d": {"electrons_per_atom": 8.9, "centre_eV": -2.21, "lower_mark_eV": -3.6, "upper_mark_eV": -1.1}, "B 2p": {"electrons_per_atom": 2.9, "centre_eV": -4.31, "lower_mark_eV": -5.8, "upper_mark_eV": -1.3}}, "states_at_the_fermi_level_per_eV_per_atom": 0.29, "mean_states_per_eV_per_atom_in_ranges_from_the_fermi_level": {"−1.5 to 0 eV": 0.89, "−0.3 to 0 eV": 0.41, "0 to 0.3 eV": 0.45, "0 to 1.5 eV": 0.59}, "shares_at_the_fermi_level_percent": {"Ni 3d": 65, "B 2p": 13, "Y 4d": 7, "the rest": 15}, "states_at_the_fermi_level_per_eV_per_atom_of_its_element": {"Y 4d": 0.092, "Ni 3d": 0.29, "B 2p": 0.35}}, "ground_state": {"method": "r²SCAN", "program": "our DFT code", "energy_above_hull_meV_per_atom": 80, "magnetic_order": "ferromagnetic"}, "notes_on_the_results": {"notes": ["Within 1.5 eV of the Fermi level the density of states, per eV and atom and averaged over about 0.1 eV, is highest (2.96) at the lower end of that range. Within 1.5 eV of the Fermi level it is lowest (0.079) at −0.35 eV.", "The remaining notes are on the crystal's structure and ground state.", "DFT often gives a metal weak moments that the real one lacks, so this one's may not be real."]}, "run_times": {"this_property": ["Our DFT code, r²SCAN single point with density of states (9 atoms, 8×8×8 k-mesh, 15×15×15 k-mesh for the density of states, spin-polarised): 23 s on 16 vCPUs (AMD EPYC)."]}}